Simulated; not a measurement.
{"material": "Aem2 Ta₃S₂(010) on Pnma BaH₂(100)", "family": "metals on semiconductors and insulators", "design": {"substrate": "BaH2", "film": "Ta3S2", "fit": 1}, "method": "One abrupt interface between two stoichiometric slabs in vacuum, at 0 K, with the film strained to the substrate. Indices are on the axes of each space group's standard setting. Each crystal was relaxed beforehand in r²SCAN+rVV10 in VASP. The learned potential PET-MAD ranked its faces and endings, and with D3 chose the arrangement, and but for magnetic metals and some other magnets set the film's thinning and inner displacements and each slab's far face, which DFT holds as they are. r²SCAN+rVV10 in our DFT code (PAW, 480 eV, dipole correction) relaxed up to 6 Å on each side of the interface, and the same atoms of each slab alone, for up to three pairs of endings. The values are those of the pair with the highest work of separation less the cost of its two cuts, which is the potential's less what the bare slabs gain in DFT. Band edges are those of the unstrained bulk crystals in HSE06, plus any spin–orbit shift from r²SCAN in VASP, lined up by the atoms' potentials in each slab's middle, and followed to the interface along any field there.", "check_against_measurements": {"summary": "The barriers were compared with published measurements on 249 pairs, whatever face was measured and with a pair's two barriers related by its measured gap, and were 0.45 eV off for electrons and 0.53 for holes (root mean square), with the largest misses on wide gaps. Their differences between two substrates under one metal beat predicting none, though for electrons only narrowly without the gaps of over 5 eV, but those between two metals on one substrate didn't: they were 0.44 eV off against 0.38, though 70% of those measured at 0.2 eV or more had the right sign. The works were compared with those of 62 pairs, mostly from liquid drops on ceramics or glass and then raised by 28% (the median by which the solid metals' calculated surface energies exceed their liquids' measured surface tensions), and were 0.76 J/m² too high on average, most of all on nitrides, SiC and diamond, and their differences were worse than predicting none (1.04 against 0.54 J/m²). The dipole is unchecked. Where two metals' barriers were calculated to differ by 0.65 eV or more, the measured difference was typically a third of that, so a ranking of metals is the calculation's, and may not hold in real contacts. The 25 electron barriers that were calculated at 0.6 eV or less, with 1.5 eV or more for holes, were 0.5 eV too low on average. About a fifth of the library was added after this comparison: most of its magnets, ordered alloys and semimetals, every crystal of over 24 atoms, and those with Pr, Nd or a noble gas. Eleven electron barriers with those metals, seven of them Cr's, were then 0.77 eV off, or 0.43 without Cr on BN, which was 2.2 eV too low. Three more were stopped unfinished.", "properties": {"electron barrier": {"bar": "missed, with an error in a change of substrate of 0.63 eV, against a bar of 0.40 and 1.31 for predicting no change", "least_change_taken_as_resolved": "0.65 eV"}, "hole barrier": {"bar": "missed, with an error in a change of substrate of 0.80 eV, against a bar of 0.40 and 1.71 for predicting no change", "least_change_taken_as_resolved": "0.8 eV"}}, "failed": {"a barrier's change between two metals on one substrate": "an error of 0.44 eV, against a bar of 0.40 and 0.38 for predicting no change", "work of separation": "an error in a change of 1.04 J/m², against a bar of 0.45 and 0.54 for predicting no change"}}, "known_limit": "Against measurements of liquid metals on crystals with a gap, this method's works of separation did worse than predicting no change. They are those of ideal, clean faces, and can be many times the measured ones, above all on diamond, SiC and nitrides.", "warnings": ["Nothing tests how far the two crystals would react in time, or whether this interface could be grown. Other faces, endings or oxygen contents can give very different values."], "caution": "Some of these results are doubtful; see the notes after them.", "substrate": {"formula": "BaH2", "space_group": "Pnma", "lattice_lengths_A": [6.746, 4.127, 7.827], "face": "(100)", "cells_in_the_ending": 1, "outer_planes_before_relaxing": "H, H at 0.8 Å, Ba₂ at 1.5 Å, H at 2.2 Å", "on_the_relaxed_bare_face": "each element's outermost atom lies at a depth of 0.0 Å for H and 0.9 Å for Ba", "hse06_gap_eV": 3.88, "r2scan_rvv10_gap_without_spin_orbit_coupling_eV": 3.29, "spin_orbit_coupling_included": true, "bare_ionisation_energy_eV": 5.55, "bare_electron_affinity_eV": 1.67}, "film": {"formula": "Ta3S2", "space_group": "Aem2", "lattice_lengths_A": [7.476, 17.226, 5.619], "face": "(010)", "cells_in_the_ending": 1, "outer_planes_before_relaxing": "S₂, Ta₂S₂ at 1.2 Å, Ta₂ at 2.2 Å", "on_the_relaxed_bare_face": "each element's outermost atom lies at a depth of 0.0 Å for S and 1.3 Å for Ta", "note": "The lattice lengths are the unstrained crystal's, and the bare levels the strained film's.", "bare_work_function_eV": 4.89}, "fit": "3 cells of Ta₃S₂(010) on 4 of BaH₂(100), with [100] along [001], in 129.2 Å² and 264 atoms; the film is strained by +4.7% and −2.1% in the plane and −0.4% along its normal", "values": {"electron_barrier_eV": 2.67, "hole_barrier_eV": 1.22, "work_of_separation_J_per_m2": 0.88, "shortest_distance_across_A": 1.81, "interface_dipole_eV": 0.55}, "standard_errors": {}, "definitions": {"electron_barrier_eV": "The substrate's conduction edge less the Fermi level.", "hole_barrier_eV": "The Fermi level less the substrate's valence edge.", "work_of_separation_J_per_m2": "The energy to part the interface into two relaxed slabs, with the film still strained.", "shortest_distance_across_A": "The shortest distance between an atom of the substrate and one of the film.", "interface_dipole_eV": "How far joining raises the film's levels against the substrate's, from where a common vacuum level puts them."}, "search": ["the learned potential PET-MAD, with D3's dispersion, relaxed 32 placings, and has a work of separation of 1.05 J/m² for this one", "BaH₂ ends, before relaxing and in one cell of its face, in H, H at 0.8 Å, Ba₂ at 1.5 Å, H at 2.2 Å", "Ta₃S₂ ends, before relaxing and in one cell of its face, in S₂, Ta₂S₂ at 1.2 Å, Ta₂ at 2.2 Å"], "other_endings": [], "bonding": "shortest distance across 1.81 Å (Ta–H, the film's atom first); contacts within 1.17 times their covalent radii and 0.7 Å of both atoms' shortest: Ta–H 2.3 per nm² at 1.81–1.85 Å, S–Ba 4.6 per nm² at 3.06–3.27 Å", "structure": {"cell_A": [[0.0, 7.827, 0.0], [-16.509, 0.0, 0.0], [0.0, 0.0, 50.4]], "symbols": "H H Ba Ba H H H H Ba Ba H H H H Ba Ba H H H H Ba Ba H H H H Ba Ba H H H H Ba Ba H H H H Ba Ba H H H H Ba Ba H H H H Ba Ba H H H H Ba Ba H H H H Ba Ba H H H H Ba Ba H H H H Ba Ba H H H H Ba Ba H H H H Ba Ba H H H H Ba Ba H H H H Ba Ba H H H H Ba Ba H H H H Ba Ba H H H H Ba Ba H H H H Ba Ba H H H H Ba Ba H H H H Ba Ba H H H H Ba Ba H H S S Ta Ta S S Ta Ta Ta Ta Ta Ta Ta Ta S S Ta Ta S S S S Ta Ta S S Ta Ta Ta Ta Ta Ta Ta Ta S S Ta Ta S S S S Ta Ta S S Ta Ta Ta Ta Ta Ta Ta Ta S S Ta Ta S S S S Ta Ta S S Ta Ta Ta Ta Ta Ta Ta Ta S S Ta Ta S S S S Ta Ta S S Ta Ta Ta Ta Ta Ta Ta Ta S S Ta Ta S S S S Ta Ta S S Ta Ta Ta Ta Ta Ta Ta Ta S S Ta Ta S S", "substrate_atoms": 144, "positions_from_the_learned_potential_A": [[-9.28, 5.33, 7.16], [-9.28, 0.62, 7.5], [-11.34, 6.83, 8.09], [-9.28, 3.04, 8.43], [-11.35, 4.38, 9.08], [-11.35, 1.41, 9.74], [-9.29, 6.38, 10.21], [-9.28, 3.36, 11.02], [-11.35, 4.82, 11.65], [-9.29, 0.87, 11.73], [-11.35, 7.28, 12.41], [-11.35, 2.49, 13.19], [-9.29, 5.34, 13.59], [-9.29, 0.55, 14.37], [-11.35, 6.93, 15.01], [-9.29, 3.02, 15.15], [-11.35, 4.46, 15.78], [-11.35, 1.43, 16.57], [-9.29, 6.4, 16.96], [-9.29, 3.36, 17.75], [-11.35, 4.81, 18.38], [-9.29, 0.89, 18.52], [-11.35, 7.28, 19.16], [-11.35, 2.49, 19.94], [-9.29, 5.34, 20.34], [-9.29, 0.55, 21.12], [-11.35, 6.97, 21.95], [-9.32, 3.08, 21.89], [-11.44, 4.44, 22.32], [-11.48, 1.67, 23.09], [-9.25, 5.64, 23.35], [-9.23, 3.12, 24.45], [-11.33, 4.46, 24.94], [-9.25, 0.83, 25.59], [-11.19, 7.21, 24.8], [-11.25, 2.07, 25.72], [-5.15, 5.33, 7.16], [-5.15, 0.62, 7.5], [-7.22, 6.83, 8.09], [-5.16, 3.04, 8.43], [-7.22, 4.38, 9.08], [-7.22, 1.41, 9.74], [-5.16, 6.38, 10.21], [-5.16, 3.36, 11.02], [-7.22, 4.82, 11.65], [-5.16, 0.87, 11.73], [-7.22, 7.28, 12.41], [-7.22, 2.49, 13.19], [-5.16, 5.34, 13.59], [-5.16, 0.55, 14.37], [-7.22, 6.93, 15.01], [-5.16, 3.02, 15.15], [-7.22, 4.46, 15.78], [-7.22, 1.43, 16.57], [-5.16, 6.4, 16.96], [-5.16, 3.36, 17.75], [-7.22, 4.81, 18.38], [-5.16, 0.89, 18.52], [-7.22, 7.28, 19.16], [-7.22, 2.49, 19.94], [-5.16, 5.34, 20.34], [-5.16, 0.55, 21.12], [-7.24, 6.93, 21.9], [-5.11, 3.01, 21.89], [-7.15, 4.42, 22.23], [-7.12, 1.7, 23.46], [-5.09, 6.14, 23.62], [-5.06, 3.24, 24.47], [-7.22, 4.59, 24.82], [-5.29, 0.79, 25.49], [-7.29, 7.18, 24.71], [-7.02, 3.14, 26.91], [-1.03, 5.33, 7.16], [-1.03, 0.62, 7.5], [-3.09, 6.83, 8.09], [-1.03, 3.04, 8.43], [-3.09, 4.38, 9.08], [-3.09, 1.41, 9.74], [-1.03, 6.38, 10.21], [-1.03, 3.36, 11.02], [-3.09, 4.82, 11.65], [-1.03, 0.87, 11.73], [-3.1, 7.28, 12.41], [-3.1, 2.49, 13.19], [-1.03, 5.34, 13.59], [-1.03, 0.55, 14.37], [-3.1, 6.93, 15.01], [-1.03, 3.02, 15.15], [-3.1, 4.46, 15.78], [-3.1, 1.43, 16.57], [-1.03, 6.4, 16.96], [-1.03, 3.36, 17.75], [-3.1, 4.81, 18.38], [-1.03, 0.89, 18.52], [-3.1, 7.28, 19.16], [-3.1, 2.49, 19.94], [-1.03, 5.34, 20.34], [-1.03, 0.55, 21.12], [-3.09, 6.95, 21.84], [-1.01, 3.0, 21.9], [-3.04, 4.45, 22.45], [-3.03, 1.51, 23.36], [-1.03, 6.37, 23.66], [-0.97, 3.42, 24.42], [-3.05, 4.81, 25.03], [-1.05, 0.96, 25.52], [-3.16, 7.36, 25.39], [-1.6, 3.22, 26.88], [-13.41, 5.33, 7.16], [-13.41, 0.62, 7.5], [-15.47, 6.83, 8.09], [-13.41, 3.04, 8.43], [-15.48, 4.38, 9.08], [-15.48, 1.41, 9.74], [-13.41, 6.38, 10.21], [-13.41, 3.36, 11.02], [-15.47, 4.82, 11.65], [-13.41, 0.87, 11.73], [-15.48, 7.28, 12.41], [-15.48, 2.49, 13.19], [-13.41, 5.34, 13.59], [-13.41, 0.55, 14.37], [-15.48, 6.93, 15.01], [-13.41, 3.02, 15.15], [-15.48, 4.46, 15.78], [-15.48, 1.43, 16.57], [-13.41, 6.4, 16.96], [-13.41, 3.36, 17.75], [-15.48, 4.81, 18.38], [-13.41, 0.89, 18.52], [-15.48, 7.28, 19.16], [-15.48, 2.49, 19.94], [-13.41, 5.34, 20.34], [-13.41, 0.55, 21.12], [-15.48, 6.97, 21.79], [-13.46, 3.01, 21.85], [-15.51, 4.48, 22.44], [-15.55, 1.48, 23.29], [-13.53, 6.31, 23.62], [-13.55, 3.35, 24.38], [-15.46, 4.99, 24.98], [-13.29, 0.9, 25.38], [-15.5, 7.43, 25.52], [-12.6, 3.27, 26.92], [-1.32, 3.32, 43.24], [-4.07, 5.69, 43.23], [-4.76, 3.71, 41.97], [-2.01, 5.29, 41.97], [-4.13, 1.34, 41.98], [-1.38, 7.67, 41.98], [-2.01, 2.29, 41.06], [-4.77, 6.72, 41.05], [-0.6, 4.5, 39.61], [-3.36, 4.51, 39.61], [-4.72, 1.85, 39.65], [-1.97, 7.16, 39.64], [-4.78, 6.71, 38.22], [-2.03, 2.3, 38.22], [-1.38, 7.73, 37.35], [-4.13, 1.28, 37.35], [-2.03, 5.33, 37.22], [-4.78, 3.68, 37.22], [-4.12, 5.8, 36.07], [-1.37, 3.21, 36.07], [-4.12, 3.21, 34.64], [-1.37, 5.8, 34.64], [-2.02, 3.68, 33.49], [-4.77, 5.33, 33.49], [-1.38, 1.28, 33.36], [-4.13, 7.73, 33.36], [-4.78, 2.3, 32.49], [-2.03, 6.71, 32.49], [-3.36, 4.48, 31.1], [-0.62, 4.5, 31.1], [-1.97, 1.83, 31.07], [-4.72, 7.19, 31.05], [-2.04, 6.69, 29.65], [-4.77, 2.28, 29.67], [-4.11, 7.68, 28.68], [-1.39, 1.28, 28.77], [-4.79, 5.31, 28.78], [-2.04, 3.69, 28.63], [-1.25, 5.8, 27.42], [-4.22, 3.3, 27.46], [-6.82, 3.32, 43.24], [-9.58, 5.69, 43.23], [-10.26, 3.71, 41.97], [-7.51, 5.29, 41.97], [-9.64, 1.34, 41.98], [-6.89, 7.67, 41.98], [-7.52, 2.29, 41.06], [-10.27, 6.72, 41.05], [-6.11, 4.5, 39.61], [-8.86, 4.51, 39.61], [-10.23, 1.85, 39.65], [-7.48, 7.16, 39.64], [-10.29, 6.71, 38.22], [-7.54, 2.3, 38.22], [-6.88, 7.73, 37.35], [-9.64, 1.28, 37.35], [-7.53, 5.33, 37.22], [-10.28, 3.68, 37.22], [-9.63, 5.8, 36.07], [-6.87, 3.21, 36.07], [-9.62, 3.21, 34.64], [-6.87, 5.8, 34.64], [-7.52, 3.68, 33.49], [-10.28, 5.33, 33.49], [-6.88, 1.28, 33.36], [-9.64, 7.73, 33.36], [-10.28, 2.3, 32.49], [-7.53, 6.71, 32.49], [-8.87, 4.5, 31.09], [-6.12, 4.51, 31.1], [-7.46, 1.84, 31.06], [-10.24, 7.2, 31.06], [-7.55, 6.73, 29.68], [-10.29, 2.32, 29.65], [-9.63, 7.73, 28.72], [-6.88, 1.3, 28.75], [-10.32, 5.37, 28.78], [-7.52, 3.72, 28.64], [-6.8, 5.87, 27.48], [-9.67, 3.43, 27.44], [-12.32, 3.32, 43.24], [-15.08, 5.69, 43.23], [-15.77, 3.71, 41.97], [-13.02, 5.29, 41.97], [-15.14, 1.34, 41.98], [-12.39, 7.67, 41.98], [-13.02, 2.29, 41.06], [-15.77, 6.72, 41.05], [-11.61, 4.5, 39.61], [-14.36, 4.51, 39.61], [-15.73, 1.85, 39.65], [-12.98, 7.16, 39.64], [-15.79, 6.71, 38.22], [-13.04, 2.3, 38.22], [-12.39, 7.73, 37.35], [-15.14, 1.28, 37.35], [-13.04, 5.33, 37.22], [-15.78, 3.68, 37.22], [-15.13, 5.8, 36.07], [-12.38, 3.21, 36.07], [-15.12, 3.21, 34.64], [-12.37, 5.8, 34.64], [-13.02, 3.68, 33.49], [-15.78, 5.33, 33.49], [-12.38, 1.28, 33.36], [-15.14, 7.73, 33.36], [-15.79, 2.3, 32.49], [-13.04, 6.71, 32.49], [-14.37, 4.48, 31.1], [-11.63, 4.52, 31.1], [-12.96, 1.84, 31.05], [-15.74, 7.17, 31.06], [-13.05, 6.74, 29.68], [-15.79, 2.26, 29.69], [-15.15, 7.67, 28.71], [-12.38, 1.33, 28.73], [-15.79, 5.28, 28.79], [-13.07, 3.73, 28.63], [-12.37, 5.87, 27.46], [-15.24, 3.23, 27.47]], "relaxed_positions_A": [[-9.28, 5.33, 7.16], [-9.28, 0.62, 7.5], [-11.34, 6.83, 8.09], [-9.28, 3.04, 8.43], [-11.35, 4.38, 9.08], [-11.35, 1.41, 9.74], [-9.29, 6.38, 10.21], [-9.28, 3.36, 11.02], [-11.35, 4.82, 11.65], [-9.29, 0.87, 11.73], [-11.35, 7.28, 12.41], [-11.35, 2.49, 13.19], [-9.29, 5.34, 13.59], [-9.29, 0.55, 14.37], [-11.35, 6.93, 15.01], [-9.29, 3.02, 15.15], [-11.35, 4.46, 15.78], [-11.35, 1.43, 16.57], [-9.29, 6.4, 16.96], [-9.29, 3.36, 17.75], [-11.35, 4.81, 18.38], [-9.29, 0.89, 18.52], [-11.35, 7.28, 19.16], [-11.35, 2.49, 19.94], [-9.29, 5.34, 20.34], [-9.29, 0.55, 21.12], [-11.37, 6.92, 21.86], [-9.3, 3.07, 21.78], [-11.42, 4.41, 22.36], [-11.37, 1.59, 23.21], [-9.25, 6.02, 23.51], [-9.25, 3.2, 24.36], [-11.4, 4.42, 24.96], [-9.37, 0.77, 25.1], [-11.34, 7.1, 24.76], [-11.32, 1.99, 25.89], [-5.15, 5.33, 7.16], [-5.15, 0.62, 7.5], [-7.22, 6.83, 8.09], [-5.16, 3.04, 8.43], [-7.22, 4.38, 9.08], [-7.22, 1.41, 9.74], [-5.16, 6.38, 10.21], [-5.16, 3.36, 11.02], [-7.22, 4.82, 11.65], [-5.16, 0.87, 11.73], [-7.22, 7.28, 12.41], [-7.22, 2.49, 13.19], [-5.16, 5.34, 13.59], [-5.16, 0.55, 14.37], [-7.22, 6.93, 15.01], [-5.16, 3.02, 15.15], [-7.22, 4.46, 15.78], [-7.22, 1.43, 16.57], [-5.16, 6.4, 16.96], [-5.16, 3.36, 17.75], [-7.22, 4.81, 18.38], [-5.16, 0.89, 18.52], [-7.22, 7.28, 19.16], [-7.22, 2.49, 19.94], [-5.16, 5.34, 20.34], [-5.16, 0.55, 21.12], [-7.21, 6.97, 21.81], [-5.13, 3.02, 21.84], [-7.16, 4.45, 22.27], [-7.16, 1.66, 23.37], [-5.04, 6.3, 23.69], [-5.11, 3.3, 24.47], [-7.26, 4.67, 24.82], [-5.28, 0.84, 25.37], [-7.22, 7.21, 24.82], [-6.95, 3.2, 27.05], [-1.03, 5.33, 7.16], [-1.03, 0.62, 7.5], [-3.09, 6.83, 8.09], [-1.03, 3.04, 8.43], [-3.09, 4.38, 9.08], [-3.09, 1.41, 9.74], [-1.03, 6.38, 10.21], [-1.03, 3.36, 11.02], [-3.09, 4.82, 11.65], [-1.03, 0.87, 11.73], [-3.1, 7.28, 12.41], [-3.1, 2.49, 13.19], [-1.03, 5.34, 13.59], [-1.03, 0.55, 14.37], [-3.1, 6.93, 15.01], [-1.03, 3.02, 15.15], [-3.1, 4.46, 15.78], [-3.1, 1.43, 16.57], [-1.03, 6.4, 16.96], [-1.03, 3.36, 17.75], [-3.1, 4.81, 18.38], [-1.03, 0.89, 18.52], [-3.1, 7.28, 19.16], [-3.1, 2.49, 19.94], [-1.03, 5.34, 20.34], [-1.03, 0.55, 21.12], [-3.09, 6.95, 21.76], [-1.04, 2.97, 21.88], [-3.05, 4.47, 22.46], [-3.12, 1.44, 23.48], [-1.06, 6.42, 23.77], [-1.04, 3.33, 24.47], [-3.07, 4.84, 25.0], [-1.05, 0.88, 25.52], [-3.2, 7.34, 25.67], [-1.52, 3.23, 27.04], [-13.41, 5.33, 7.16], [-13.41, 0.62, 7.5], [-15.47, 6.83, 8.09], [-13.41, 3.04, 8.43], [-15.48, 4.38, 9.08], [-15.48, 1.41, 9.74], [-13.41, 6.38, 10.21], [-13.41, 3.36, 11.02], [-15.47, 4.82, 11.65], [-13.41, 0.87, 11.73], [-15.48, 7.28, 12.41], [-15.48, 2.49, 13.19], [-13.41, 5.34, 13.59], [-13.41, 0.55, 14.37], [-15.48, 6.93, 15.01], [-13.41, 3.02, 15.15], [-15.48, 4.46, 15.78], [-15.48, 1.43, 16.57], [-13.41, 6.4, 16.96], [-13.41, 3.36, 17.75], [-15.48, 4.81, 18.38], [-13.41, 0.89, 18.52], [-15.48, 7.28, 19.16], [-15.48, 2.49, 19.94], [-13.41, 5.34, 20.34], [-13.41, 0.55, 21.12], [-15.5, 6.95, 21.73], [-13.45, 3.0, 21.83], [-15.54, 4.46, 22.42], [-15.59, 1.36, 23.43], [-13.62, 6.29, 23.64], [-13.6, 3.25, 24.44], [-15.53, 4.9, 24.93], [-13.35, 0.77, 25.33], [-15.5, 7.25, 25.88], [-12.52, 3.25, 27.11], [-1.28, 3.35, 43.38], [-4.04, 5.73, 43.37], [-4.72, 3.75, 42.1], [-1.97, 5.33, 42.1], [-4.1, 1.37, 42.12], [-1.35, 7.71, 42.11], [-1.98, 2.33, 41.19], [-4.73, 6.76, 41.19], [-0.57, 4.54, 39.74], [-3.32, 4.55, 39.74], [-4.69, 1.88, 39.78], [-1.94, 7.2, 39.78], [-4.75, 6.75, 38.36], [-2.0, 2.33, 38.36], [-1.35, 7.77, 37.48], [-4.1, 1.32, 37.49], [-1.99, 5.37, 37.36], [-4.74, 3.72, 37.36], [-4.09, 5.84, 36.2], [-1.33, 3.25, 36.2], [-4.08, 3.25, 34.78], [-1.33, 5.84, 34.78], [-1.98, 3.72, 33.62], [-4.74, 5.37, 33.63], [-1.34, 1.32, 33.5], [-4.1, 7.77, 33.49], [-4.75, 2.34, 32.63], [-2.0, 6.75, 32.62], [-3.35, 4.52, 31.21], [-0.6, 4.54, 31.21], [-1.91, 1.87, 31.19], [-4.65, 7.2, 31.19], [-1.99, 6.71, 29.75], [-4.73, 2.36, 29.78], [-4.07, 7.73, 28.83], [-1.33, 1.32, 28.89], [-4.72, 5.35, 28.86], [-2.01, 3.73, 28.74], [-1.25, 5.81, 27.54], [-4.16, 3.33, 27.55], [-6.79, 3.35, 43.38], [-9.54, 5.73, 43.37], [-10.23, 3.75, 42.1], [-7.48, 5.33, 42.1], [-9.6, 1.37, 42.12], [-6.85, 7.71, 42.11], [-7.48, 2.33, 41.19], [-10.23, 6.76, 41.19], [-6.07, 4.54, 39.74], [-8.82, 4.55, 39.74], [-10.19, 1.88, 39.78], [-7.44, 7.2, 39.78], [-10.25, 6.75, 38.36], [-7.5, 2.33, 38.36], [-6.85, 7.77, 37.48], [-9.6, 1.32, 37.49], [-7.5, 5.37, 37.36], [-10.24, 3.72, 37.36], [-9.59, 5.84, 36.2], [-6.84, 3.25, 36.2], [-9.58, 3.25, 34.78], [-6.84, 5.84, 34.78], [-7.49, 3.72, 33.62], [-10.24, 5.37, 33.63], [-6.84, 1.32, 33.5], [-9.6, 7.77, 33.49], [-10.25, 2.34, 32.63], [-7.5, 6.75, 32.62], [-8.85, 4.53, 31.2], [-6.11, 4.55, 31.22], [-7.41, 1.88, 31.19], [-10.17, 7.21, 31.18], [-7.49, 6.73, 29.77], [-10.24, 2.4, 29.74], [-9.57, 7.75, 28.81], [-6.83, 1.33, 28.89], [-10.24, 5.38, 28.85], [-7.49, 3.75, 28.74], [-6.75, 5.87, 27.59], [-9.6, 3.44, 27.51], [-12.29, 3.35, 43.38], [-15.04, 5.73, 43.37], [-15.73, 3.75, 42.1], [-12.98, 5.33, 42.1], [-15.1, 1.37, 42.12], [-12.35, 7.71, 42.11], [-12.98, 2.33, 41.19], [-15.74, 6.76, 41.19], [-11.57, 4.54, 39.74], [-14.33, 4.55, 39.74], [-15.69, 1.88, 39.78], [-12.94, 7.2, 39.78], [-15.75, 6.75, 38.36], [-13.0, 2.33, 38.36], [-12.35, 7.77, 37.48], [-15.1, 1.32, 37.49], [-13.0, 5.37, 37.36], [-15.75, 3.72, 37.36], [-15.09, 5.84, 36.2], [-12.34, 3.25, 36.2], [-15.09, 3.25, 34.78], [-12.34, 5.84, 34.78], [-12.99, 3.72, 33.62], [-15.74, 5.37, 33.63], [-12.35, 1.32, 33.5], [-15.1, 7.77, 33.49], [-15.75, 2.34, 32.63], [-13.0, 6.75, 32.62], [-14.35, 4.52, 31.21], [-11.61, 4.56, 31.22], [-12.9, 1.88, 31.18], [-15.67, 7.19, 31.2], [-13.0, 6.75, 29.78], [-15.74, 2.36, 29.78], [-15.09, 7.74, 28.87], [-12.33, 1.36, 28.86], [-15.73, 5.36, 28.86], [-13.03, 3.76, 28.77], [-12.33, 5.88, 27.57], [-15.15, 3.3, 27.56]], "largest_force_eV_per_A": 0.064}, "notes_on_the_results": {"warnings": ["The joined cell has rearranged, moving an atom of H in BaH₂ by 3.1 Å, and another search could end elsewhere."]}, "run_times": ["structure search with the learned potential PET-MAD and D3 (264 atoms): 445 s on 16 vCPUs (Intel Xeon).", "r²SCAN+rVV10 potentials and edges of a bulk crystal in our DFT code (12 atoms): 6 s on 16 vCPUs (AMD EPYC).", "HSE06 band edges of a bulk crystal in our DFT code (12 atoms): 14 s on 16 vCPUs (Intel Xeon).", "r²SCAN+rVV10 relaxation of a slab in our DFT code, 3 runs (120 to 264 atoms): 108 to 2,070 s each on 16 vCPUs (AMD EPYC, Intel Xeon).", "r²SCAN+rVV10 single point of a slab in our DFT code (264 atoms): 279 s on 60 vCPUs (Intel Xeon).", "r²SCAN+rVV10 single point of a slab in our DFT code, 2 runs (120 to 144 atoms): 93 to 200 s each on 16 vCPUs (Intel Xeon)."]}